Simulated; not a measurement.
{"subject": "Segregation of C to the (11-21)[1-100] symmetric tilt boundary of Ru (hcp)", "series": ["Guests at the (11-21)[1-100] symmetric tilt boundary of Ru (hcp), in which the guest changes", "C at the grain boundaries of Ru (hcp), in which the boundary changes", "C at the (11-21)[1-100] symmetric tilt boundary of hcp metals, in which the host changes"], "method": "Plane-wave PAW r²SCAN, at a cutoff of 450 eV, with no spin–orbit coupling, zero-point energy or entropy. The periodic cell has 160 sites and one guest for every 0.84 nm² of the boundary, 9.4 Å from its images. Its size is fixed, and its second boundary, whose atoms are held, is 12.9 Å away. The learned potential PET-MAD proposed forms at the boundary from 124 starts. r²SCAN relaxed 18 of those forms, mostly the likeliest to be lowest. The perfect crystal, in a cell of 96 sites, was searched likewise. The starts had the guest both on sites and in holes, and an atom that it replaces goes to the perfect crystal. A guest beside a vacancy wasn't tried, and a large one may lie lower there. Relaxations ran to 0.015 eV/Å, looser than the program's default, on 5 k-points with a Gaussian smearing of 0.25 eV. Each energy is a single point on 29 k-points, at a smearing of 0.15 eV, with a search for lower electronic states, extrapolated to no smearing. In those the program solves a few k-points and interpolates to the rest, which isn't its default, and the search's trials take a coarser mesh. The other cells' meshes are about as dense. The other methods are such single points on r²SCAN's lowest structures, scaled to their own volume of Ru: PBEsol (390 eV, lengths × 0.9954) and RPBE (390 eV, lengths × 1.0116). Neighbours are an element's atoms up to 1.25 times as far as its nearest. A segregation energy is a form's energy less that of the guest's lowest form in the perfect crystal, so a negative one means that the boundary binds it. Whether the guest would dissolve or precipitate isn't tested.", "known_errors": "In our tests on 14 cases in metals, twice the area moved the lowest segregation energy by 0.04 eV on average (6% of the mean size, and at most 0.20 eV), and the change in the work of separation by 0.05 eV on average (5% of the mean size, and at most 0.39 eV). Harder searches on other potentials found a form over 0.05 eV lower, in the bulk or at the boundary, in none of 40 random cases, and on the faces in 1 of 40.", "lab_check": "This sort missed its lab check, of segregation energies in metals. Differences between guests' enthalpies in one metal were off by 0.43 eV, or 139% of their measured size. The median of three of our higher-energy boundaries stood for a polycrystal. Ours is the lowest site's energy at 0 K, while a measurement is made hot, and averages over many sites.", "clean_boundary": {"method": "r²SCAN", "crystal": "hcp", "disorientation_deg": 35.21, "energy_J_m2": 0.995, "excess_volume_A": 0.05, "work_of_separation_J_m2": 6.13, "roomiest_hole_radius_A": 1.89, "roomiest_hole_radius_in_the_bulk_A": 1.89, "repeat_in_coincidence_cells": 1, "found_by": "A search of 2,897 trials on interatomic potentials, ranked by the learned PET-MAD, varied the grains' slide, the boundary's number of atoms and its repeat, at the crystal's composition. r²SCAN relaxed the lowest candidates, and this is the lowest of those that ended soundly, or the simplest that ties with it."}, "in_the_perfect_crystal": [{"form": "interstitial", "r²SCAN": {"nearest_site_of_the_clean_cell_A": 1.89, "guest_to_neighbours_A": {"Ru": [2.0, 2.0, 2.0, 2.0, 2.0, 2.0]}, "guest_Voronoi_volume_A3": 8.0, "largest_move_of_the_host_A": 0.11, "guest_Bader_charge_e": -0.9}}, {"form": "off its site, with one Ru site left empty 1.6 Å away", "r²SCAN": {"site_without_the_guest": {"neighbours": "12 Ru at a mean 2.67 Å", "Voronoi_volume_A3": 13.5}, "guest_off_that_site_A": 1.59, "guest_to_neighbours_A": {"Ru": [1.97, 1.97, 1.98, 1.98, 2.2]}, "guest_Voronoi_volume_A3": 11.5, "largest_move_of_the_host_A": 0.08, "guest_Bader_charge_e": -0.76, "above_the_lowest_eV": 1.9}}], "at_the_boundary": [{"form": "interstitial, 0.3 Å from the plane", "such_places_per_nm2": 9.55, "r²SCAN": {"nearest_site_of_the_clean_cell_A": 1.69, "guest_to_neighbours_A": {"Ru": [1.92, 1.92, 2.03, 2.04, 2.05, 2.22]}, "guest_Voronoi_volume_A3": 8.5, "largest_move_of_the_host_A": 0.23, "guest_Bader_charge_e": -0.86, "segregation_energy_eV": -0.34}}, {"form": "interstitial, 0.9 Å from the plane", "such_places_per_nm2": 9.55, "r²SCAN": {"nearest_site_of_the_clean_cell_A": 1.81, "guest_to_neighbours_A": {"Ru": [1.95, 1.96, 2.01, 2.03, 2.03, 2.11]}, "guest_Voronoi_volume_A3": 8.3, "largest_move_of_the_host_A": 0.27, "guest_Bader_charge_e": -0.88, "segregation_energy_eV": -0.29}}, {"form": "interstitial, 1.6 Å from the plane", "such_places_per_nm2": 9.55, "r²SCAN": {"nearest_site_of_the_clean_cell_A": 1.79, "guest_to_neighbours_A": {"Ru": [1.96, 2.0, 2.0, 2.01, 2.03, 2.03]}, "guest_Voronoi_volume_A3": 8.1, "largest_move_of_the_host_A": 0.29, "guest_Bader_charge_e": -0.9, "segregation_energy_eV": -0.2}}, {"form": "interstitial, 0.3 Å from the plane", "such_places_per_nm2": 9.55, "r²SCAN": {"nearest_site_of_the_clean_cell_A": 1.58, "guest_to_neighbours_A": {"Ru": [1.89, 1.9, 1.98, 2.07, 2.08]}, "guest_Voronoi_volume_A3": 8.7, "largest_move_of_the_host_A": 0.31, "guest_Bader_charge_e": -0.81, "segregation_energy_eV": -0.11}}, {"form": "interstitial, 2.3 Å from the plane", "such_places_per_nm2": 9.55, "r²SCAN": {"nearest_site_of_the_clean_cell_A": 1.82, "guest_to_neighbours_A": {"Ru": [1.96, 1.97, 2.0, 2.02, 2.02, 2.02]}, "guest_Voronoi_volume_A3": 8.0, "largest_move_of_the_host_A": 0.19, "guest_Bader_charge_e": -0.89, "segregation_energy_eV": -0.11}}, {"form": "interstitial, 2.9 Å from the plane", "such_places_per_nm2": 9.55, "r²SCAN": {"nearest_site_of_the_clean_cell_A": 1.81, "guest_to_neighbours_A": {"Ru": [1.97, 1.98, 2.0, 2.01, 2.01, 2.03]}, "guest_Voronoi_volume_A3": 8.0, "largest_move_of_the_host_A": 0.16, "guest_Bader_charge_e": -0.89, "segregation_energy_eV": -0.1}}, {"form": "interstitial, 3.5 Å from the plane", "such_places_per_nm2": 9.55, "r²SCAN": {"nearest_site_of_the_clean_cell_A": 1.84, "guest_to_neighbours_A": {"Ru": [1.98, 2.0, 2.0, 2.0, 2.0, 2.03]}, "guest_Voronoi_volume_A3": 8.0, "largest_move_of_the_host_A": 0.15, "guest_Bader_charge_e": -0.9, "segregation_energy_eV": -0.01}}, {"form": "interstitial, 4.2 Å from the plane", "such_places_per_nm2": 9.55, "r²SCAN": {"nearest_site_of_the_clean_cell_A": 1.86, "guest_to_neighbours_A": {"Ru": [1.99, 2.0, 2.0, 2.0, 2.0, 2.0]}, "guest_Voronoi_volume_A3": 8.0, "largest_move_of_the_host_A": 0.13, "guest_Bader_charge_e": -0.9, "segregation_energy_eV": 0.05}}, {"form": "interstitial, 1.7 Å from the plane", "such_places_per_nm2": 9.55, "r²SCAN": {"nearest_site_of_the_clean_cell_A": 1.31, "guest_to_neighbours_A": {"Ru": [1.86, 1.87, 1.94, 2.09, 2.12]}, "guest_Voronoi_volume_A3": 9.1, "largest_move_of_the_host_A": 0.57, "guest_Bader_charge_e": -0.78, "segregation_energy_eV": 0.64}}, {"form": "interstitial, 2.1 Å from the plane", "such_places_per_nm2": 9.55, "r²SCAN": {"nearest_site_of_the_clean_cell_A": 1.3, "guest_to_neighbours_A": {"Ru": [1.85, 1.89, 1.95, 1.95]}, "guest_Voronoi_volume_A3": 9.6, "largest_move_of_the_host_A": 0.56, "guest_Bader_charge_e": -0.69, "segregation_energy_eV": 0.74}}, {"form": "in place of Ru, 0.8 Å from the plane (the roomiest site)", "such_places_per_nm2": 9.55, "r²SCAN": {"site_without_the_guest": {"neighbours": "12 Ru at a mean 2.70 Å", "Voronoi_volume_A3": 13.7}, "guest_off_that_site_A": 1.08, "guest_to_neighbours_A": {"Ru": [1.99, 2.03, 2.04, 2.07, 2.41]}, "guest_Voronoi_volume_A3": 11.5, "largest_move_of_the_host_A": 0.31, "guest_Bader_charge_e": -0.73, "segregation_energy_eV": 0.79}}, {"form": "in place of Ru, 0.8 Å from the plane", "such_places_per_nm2": 9.55, "r²SCAN": {"site_without_the_guest": {"neighbours": "12 Ru at a mean 2.71 Å", "Voronoi_volume_A3": 13.7}, "guest_off_that_site_A": 0.89, "guest_to_neighbours_A": {"Ru": [2.0, 2.0, 2.03, 2.07]}, "guest_Voronoi_volume_A3": 11.8, "largest_move_of_the_host_A": 0.42, "guest_Bader_charge_e": -0.69, "segregation_energy_eV": 0.91}}, {"form": "in place of Ru, 1.5 Å from the plane", "such_places_per_nm2": 9.55, "r²SCAN": {"site_without_the_guest": {"neighbours": "12 Ru at a mean 2.68 Å", "Voronoi_volume_A3": 13.6}, "guest_off_that_site_A": 1.09, "guest_to_neighbours_A": {"Ru": [1.99, 2.01, 2.03, 2.06, 2.41]}, "guest_Voronoi_volume_A3": 11.5, "largest_move_of_the_host_A": 0.47, "guest_Bader_charge_e": -0.73, "segregation_energy_eV": 0.94}}, {"form": "interstitial, 2.9 Å from the plane", "such_places_per_nm2": 9.55, "r²SCAN": {"nearest_site_of_the_clean_cell_A": 1.45, "guest_to_neighbours_A": {"Ru": [1.85, 1.88, 1.9, 1.91]}, "guest_Voronoi_volume_A3": 9.5, "largest_move_of_the_host_A": 0.42, "guest_Bader_charge_e": -0.68, "segregation_energy_eV": 0.98}}, {"form": "interstitial, 3.2 Å from the plane", "such_places_per_nm2": 9.55, "r²SCAN": {"nearest_site_of_the_clean_cell_A": 1.42, "guest_to_neighbours_A": {"Ru": [1.85, 1.87, 1.91, 1.93]}, "guest_Voronoi_volume_A3": 9.4, "largest_move_of_the_host_A": 0.44, "guest_Bader_charge_e": -0.68, "segregation_energy_eV": 1.01}}, {"form": "interstitial, 2.5 Å from the plane", "such_places_per_nm2": 9.55, "r²SCAN": {"nearest_site_of_the_clean_cell_A": 1.37, "guest_to_neighbours_A": {"Ru": [1.85, 1.86, 1.92, 1.94]}, "guest_Voronoi_volume_A3": 9.4, "largest_move_of_the_host_A": 0.52, "guest_Bader_charge_e": -0.67, "segregation_energy_eV": 1.06}}, {"form": "in place of Ru, 0.8 Å from the plane", "such_places_per_nm2": 4.77, "r²SCAN": {"site_without_the_guest": {"neighbours": "12 Ru at a mean 2.70 Å", "Voronoi_volume_A3": 13.7}, "guest_off_that_site_A": 1.01, "guest_to_neighbours_A": {"Ru": [2.02, 2.04, 2.1, 2.2, 2.2]}, "guest_Voronoi_volume_A3": 11.6, "largest_move_of_the_host_A": 0.42, "guest_Bader_charge_e": -0.75, "segregation_energy_eV": 1.07}}, {"form": "in place of Ru, 2.1 Å from the plane (the tightest site)", "such_places_per_nm2": 9.55, "r²SCAN": {"site_without_the_guest": {"neighbours": "12 Ru at a mean 2.67 Å", "Voronoi_volume_A3": 13.4}, "guest_off_that_site_A": 1.1, "guest_to_neighbours_A": {"Ru": [1.97, 2.02, 2.05, 2.06]}, "guest_Voronoi_volume_A3": 11.6, "largest_move_of_the_host_A": 0.54, "guest_Bader_charge_e": -0.72, "segregation_energy_eV": 1.51}}], "lowest_form": {"segregation_energy_eV": {"r²SCAN": -0.34, "PBEsol": -0.32, "RPBE": -0.3}, "agreement": "The methods agree on the sign. In r²SCAN, PBEsol and RPBE the boundary binds the guest. They span 0.04 eV, or 12% of the largest."}, "cohesion": {"method": "The cell is parted at the weakest cut that was found for the clean boundary (others may be as weak) by 13 Å of vacuum, with a dipole correction, and relaxed. The change in the work of separation is the guest's energy on the faces less that in its lowest form at the boundary (Rice and Wang's measure), so a positive one strengthens it and a negative one embrittles it. This is ideal brittle parting, with no plasticity, and it matters only as far as the guest gathers there. r²SCAN relaxed 9 of the potential's forms on the faces.", "lab_check": "This sort passed its lab check, of the sign of a guest's effect on cohesion in metals. Most of those measurements are loose, and the size of the change is unchecked.", "doubts": ["Some of these results are doubtful; see the notes after them."], "with_the_guest_in_its_lowest_form_on_or_just_under_either_face": {"form": "in the outermost plane of a face, with one Ru site left empty 3.2 Å away", "r²SCAN": {"site_without_the_guest": {"neighbours": "6 Ru at a mean 2.59 Å"}, "guest_off_that_site_A": 3.2, "guest_to_neighbours_A": {"Ru": [1.93, 1.95, 2.03, 2.15]}, "largest_move_of_the_host_A": 0.11, "guest_Bader_charge_e": -0.72, "change_in_work_function_eV": 0.17, "segregation_energy_eV": -1.72}, "change_in_work_of_separation_eV_per_guest": {"r²SCAN": -1.38, "PBEsol": -1.34, "RPBE": -1.25}, "at_this_coverage": {"r²SCAN": {"J_m2": -0.26, "percent_of_the_clean_work": -4.3}}, "agreement": "The methods agree on the sign. In r²SCAN, PBEsol and RPBE it lowers the work of separation of the boundary. They span 0.13 eV, or 9% of the largest."}, "with_the_guest_left_where_that_cut_finds_it": {"form": "added, 0.1 Å beyond the outermost plane of a face", "r²SCAN": {"guest_to_neighbours_A": {"Ru": [1.9, 1.94, 2.07, 2.19]}, "largest_move_of_the_host_A": 0.1, "guest_Bader_charge_e": -0.7, "change_in_work_function_eV": 0.11, "segregation_energy_eV": -1.64}, "change_in_work_of_separation_eV_per_guest": {"r²SCAN": -1.3, "PBEsol": -1.3, "RPBE": -1.2}, "at_this_coverage": {"r²SCAN": {"J_m2": -0.25, "percent_of_the_clean_work": -4.1}}, "agreement": "The methods agree on the sign. In r²SCAN, PBEsol and RPBE it lowers the work of this parting, which isn't the easiest. They span 0.10 eV, or 8% of the largest."}, "notes_on_the_results": {"doubts": ["In r²SCAN, on the faces, the cell without the guest is magnetic, which may be an artefact."]}}, "structure": {"about": "The lowest form at the boundary, relaxed in r²SCAN, in Å, from the guest outwards. The boundary is normal to z.", "cell": [[9.367, 0.0, 0.0], [-4.684, 8.943, 0.0], [0.0, 0.0, 25.881]], "atoms": "C 0.00 0.00 0.00; Ru -0.95 -1.20 1.16; Ru 0.43 1.48 -1.14; Ru -0.49 -1.12 -1.62; Ru 1.86 -0.76 -0.38; Ru 0.70 0.93 1.69; Ru -1.70 1.36 0.42; Ru -3.04 -0.78 -0.30; Ru -1.99 0.96 -2.28; Ru 1.54 -1.51 2.34; Ru 0.68 -3.10 0.42; Ru 3.07 1.37 0.44; Ru -1.64 0.54 2.99; Ru 0.34 0.58 -3.58; Ru 2.73 0.97 -2.29; Ru 1.87 -1.46 -2.93; Ru -0.68 3.70 -0.29; Ru -1.96 -3.10 -1.01; Ru 1.53 3.36 1.02; Ru -0.81 2.98 2.32; Ru 3.88 -1.09 1.07; Ru 0.37 -3.51 -2.25; Ru -0.85 -1.93 3.62; Ru -3.17 -1.50 2.34; Ru -0.50 3.03 -2.96; Ru 2.76 -3.09 -1.03; Ru 1.91 3.45 -1.68; Ru 3.05 0.54 2.96; Ru -1.67 -3.59 1.67; Ru 0.72 0.12 4.24; Ru -2.81 -1.46 -2.92; Ru -3.99 0.93 1.66; Ru -4.28 1.39 -1.03; Ru -0.44 -1.88 -4.21; Ru 4.21 -1.05 -1.67; Ru 1.51 2.57 3.62; Ru -2.82 3.41 -1.65; Ru -3.14 3.39 1.03; Ru 3.02 -3.54 1.66; Ru 0.72 -3.94 2.95; Ru -2.01 0.14 -4.85; Ru 1.90 2.60 -4.21; Ru -0.83 2.15 4.91; Ru -3.18 2.56 3.60; Ru 2.67 0.15 -4.86; Ru 3.83 -1.92 3.60; Ru 1.50 -2.32 4.90; Ru -4.33 0.57 -3.56; Ru -1.99 -3.90 -3.57; Ru -2.79 2.59 -4.21; Ru -1.62 -0.29 5.55; Ru -3.96 0.12 4.26; Ru 2.67 -3.89 -3.57; Ru -0.45 2.18 -5.51; Ru 0.34 -0.27 -6.15; Ru 5.33 -3.12 0.43; Ru 4.24 -1.89 -4.20; Ru 1.89 -2.30 -5.51; Ru -3.18 -2.33 4.91; Ru -1.62 -4.36 4.26; Ru 3.06 -0.29 5.55; Ru 0.33 -4.32 -4.85; Ru -5.34 3.71 -0.28; Ru 5.06 -3.51 -2.25; Ru -2.79 -2.29 -5.50; Ru 1.51 1.74 6.18; Ru -5.16 3.02 -2.93; Ru -5.49 2.97 2.33; Ru 3.06 -4.36 4.25; Ru -0.83 -2.73 6.20; Ru 0.72 -0.69 6.82; Ru 0.72 4.18 5.55; Ru -3.17 1.74 6.18; Ru 1.89 1.76 -6.79; Ru 5.40 -3.95 2.96; Ru -0.46 -2.71 -6.78; Ru -4.35 -0.27 -6.15; Ru -2.80 1.76 -6.78; Ru -0.83 1.34 7.46; Ru -5.52 2.14 4.90; Ru -2.01 4.20 -6.15; Ru -2.01 -0.67 -7.42; Ru 3.85 -2.73 6.18; Ru -5.14 2.17 -5.50; Ru 2.67 -0.67 -7.42; Ru -3.96 -0.69 6.82; Ru -1.62 3.78 6.82; Ru -3.96 4.18 5.55; Ru -0.45 1.36 -8.06; Ru 5.01 -4.32 -4.86; Ru 1.51 -3.13 7.46; Ru 0.33 3.80 -7.42; Ru -1.62 -1.10 8.11; Ru 4.23 -2.70 -6.78; Ru 3.85 1.34 7.46; Ru 3.07 -1.10 8.11; Ru 0.33 -1.09 -8.71; Ru 0.73 3.37 8.11; Ru 1.89 -3.12 -8.06; Ru 1.51 0.93 8.76; Ru -2.80 -3.11 -8.06; Ru -3.18 0.93 8.76; Ru -4.35 3.80 -7.42; Ru -0.84 -3.54 8.76; Ru 0.72 -1.52 9.40; Ru -2.02 3.38 -8.71; Ru 1.89 0.94 -9.36; Ru -3.96 3.37 8.11; Ru -5.14 1.36 -8.06; Ru 2.67 3.38 -8.71; Ru -2.79 0.94 -9.36; Ru -1.62 2.95 9.40; Ru -0.45 -3.53 -9.36; Ru -6.69 4.21 -6.15; Ru -6.31 3.78 6.82; Ru -0.80 0.51 10.04; Ru 5.01 -1.09 -8.71; Ru 6.19 -3.13 7.47; Ru 3.85 -3.54 8.76; Ru -2.01 -1.51 -10.00; Ru 3.06 2.95 9.40; Ru 0.33 2.96 -10.00; Ru 2.67 -1.51 -10.00; Ru -0.49 0.51 -10.64; Ru 3.88 0.51 10.04; Ru 4.23 -3.53 -9.36; Ru 1.54 -3.97 10.04; Ru 5.40 -1.52 9.40; Ru -1.65 -1.91 10.70; Ru 0.69 2.56 10.70; Ru 3.03 -1.91 10.70; Ru -4.35 2.96 -10.00; Ru 1.54 0.10 11.30; Ru 4.20 0.51 -10.64; Ru 0.36 -1.91 -11.30; Ru 1.85 -3.96 -10.64; Ru -3.99 2.56 10.70; Ru -3.14 0.10 11.30; Ru -1.98 2.56 -11.30; Ru 2.71 2.56 -11.30; Ru 1.86 0.10 -11.90; Ru -0.80 -4.37 11.30; Ru 0.66 -2.34 11.92; Ru -1.68 2.13 11.92; Ru -2.83 0.10 -11.90; Ru 6.22 -3.96 10.04; Ru 3.01 2.13 11.92; Ru 5.05 -1.91 -11.30; Ru -0.64 -0.20 12.64; Ru -0.49 -4.37 -11.90; Ru 0.39 2.13 -12.52; Ru 3.88 -4.37 11.30; Ru -1.95 -2.34 -12.52; Ru 2.73 -2.34 -12.52; Ru 6.54 -3.96 -10.64; Ru 5.35 -2.34 11.92; Ru 4.04 -0.20 12.64; Ru 4.20 -4.37 -11.90; Ru -4.30 2.13 -12.52; Ru 1.70 4.27 12.64; Ru -2.99 4.27 12.64"}, "run_times": ["relaxations with the learned potential PET-MAD, which propose the guest's sites, 4 runs (96 to 160 atoms): 130 to 652 s each on 16 vCPUs (AMD EPYC).", "r²SCAN relaxation, 3 runs (96 to 97 atoms): 79 to 210 s each on 8 vCPUs (AMD EPYC).", "r²SCAN single point, with a search for lower electronic states, in the DFT code, 3 runs (96 to 97 atoms): 659 to 758 s each on 8 vCPUs (AMD EPYC).", "PBEsol stresses of the perfect crystal, for its lattice, in the DFT code (2 atoms): 13 s on 16 vCPUs (AMD EPYC).", "PBEsol single point, with a search for lower electronic states, in the DFT code, 2 runs (96 to 97 atoms): 377 to 478 s each on 8 vCPUs (AMD EPYC).", "RPBE stresses of the perfect crystal, for its lattice, in the DFT code (2 atoms): 13 s on 16 vCPUs (AMD EPYC).", "RPBE single point, with a search for lower electronic states, in the DFT code, 2 runs (96 to 97 atoms): 419 to 478 s each on 8 vCPUs (AMD EPYC).", "r²SCAN relaxation, 21 runs (160 to 161 atoms): 11 to 89 s each on one H200.", "r²SCAN relaxation, 16 runs (159 to 161 atoms): 13 to 170 s each on one H100.", "r²SCAN single point, with a search for lower electronic states, in the DFT code, 16 runs (160 to 161 atoms): 56 to 249 s each on one H200.", "r²SCAN single point, with a search for lower electronic states, in the DFT code, 8 runs (160 to 161 atoms): 56 to 326 s each on one H100.", "PBEsol single point, with a search for lower electronic states, in the DFT code, 4 runs (160 to 161 atoms): 29 to 57 s each on one H100.", "RPBE single point, with a search for lower electronic states, in the DFT code, 3 runs (160 to 161 atoms): 31 to 76 s each on one H100.", "RPBE single point, with a search for lower electronic states, in the DFT code, 2 runs (160 atoms): 28 to 48 s each on one H200.", "r²SCAN relaxation, in which at least one calculation stopped for want of memory, 7 runs: 3,189 to 9,381 s each on 16 vCPUs (AMD EPYC, Intel Xeon, Intel Xeon 6975P-C).", "r²SCAN relaxation, 5 runs (160 to 161 atoms): 1,328 to 3,454 s each on 32 vCPUs (AMD EPYC, Intel Xeon).", "r²SCAN single point, with a search for lower electronic states, in the DFT code, 3 runs (160 to 161 atoms): 4,123 to 7,532 s each on 32 vCPUs (AMD EPYC, Intel Xeon).", "PBEsol single point, with a search for lower electronic states, in the DFT code (160 atoms): 40 s on one H200."]}